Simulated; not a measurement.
{"reaction": "VOCl3 + H → VOCl2 + HCl", "what": "Abstraction in the gas: H takes Cl from V.", "about": "One reaction of two uncharged molecules in the gas. The first is a precursor for atomic layer or chemical vapour deposition, a fragment of one or the product of its earlier exchanges, and the other a co-reactant, etchant, by-product or radical that it may meet. Such reactions run where doses overlap, and are only analogues of those on a surface. The reaction was listed by rule, so the same pair may react faster in another way, and its molecules may never have been made. Each is taken as a monomer, though some, such as BH3 and many of Al's, dimerise. Formulas show which atoms are joined, and no multiple bonds.", "method": {"program": "PySCF 2.15.1, in Gaussian basis sets with density fitting. Elements beyond Kr have scalar-relativistic core potentials, and lighter ones no relativity.", "search": "The learned potential OrbMol-v2 searched each molecule's shapes, conformers and spins. It sought the path from random guesses with the bonds half made, and by drawing the free molecules together, and followed each saddle down on both sides. Isomers of one complex are taken to interconvert freely.", "structures": "The lowest few forms of each molecule and the lowest path's saddles were relaxed in ωB97X-D3(BJ), in def2-TZVP with def2-SVP on C and H. So were that path's intermediates, and the reactants' complex and the deepest one where the potential binds them by over 34 kJ/mol, in one whole spin. That functional also gave the harmonic vibrations (by finite differences), the dipoles, the Mayer bond orders and the Hirshfeld charges, whose free atoms are spherical, spin-restricted Hartree–Fock ones.", "energies": "Single points on those structures in def2-TZVPD, with no counterpoise correction. ωB97M-V is the main method, and each molecule has the spin that is lowest in it. Open shells are unrestricted, and so is a singlet saddle, pair's complex or molecule with a partly filled d shell, where ωB97X-D3(BJ) finds that lower. Those states were tested for stability only in that functional, from which the others start. The d⁰ molecules of Cr, Ru and Os were tested too, unless a doubt says otherwise, but are taken as open shells only where all four functionals prefer that by 8 kJ/mol or more, since exact exchange favours it. Other singlet molecules are restricted and untested. r²SCAN has no exact exchange, and usually puts barriers too low. Spin–orbit coupling is left out, but for the levels of free O, OH and halogen atoms, which are from separate first-order PBE0 runs in our DFT code.", "CCSD(T)": "On restricted Hartree–Fock orbitals with a frozen core, in def2-TZVPP, plus MP2's change on going to def2-QZVPP. It isn't extrapolated to a complete basis. Transition metals' outer s and p shells, and the d shells of Ga to Br and In to I, are correlated in these valence bases with no counterpoise correction, which overbinds their saddles and complexes (by up to 26 kJ/mol, or 39%, in a few tests in MP2).", "thermal_terms": "Ideal gases at 1 bar, of rigid rotors with unscaled harmonic vibrations, each in one conformer. The entropy of modes under about 100 cm⁻¹ is damped by Grimme's formula. All the methods share these terms.", "rates": "Transition-state theory from the free reactants over each saddle, with Eckart's tunnelling. That is in series with their meeting, as hard spheres 5 Å across, and with the products' parting, by detailed balance with such a meeting (or for a single product, with its falling apart at kT/h). They're forward rates, in the limit of high pressure, with any complex in a steady state. An error of 10 kJ/mol changes one eightfold at 300 °C. The shared entropies' error can be tenfold too, and isn't in the spread."}, "known_errors": ["Against measurements on small molecules, ωB97M-V missed three of our five marks. Its reaction enthalpies are off by 7 kJ/mol on average (8%) in 27 cases with no transition metal, which passed, and by 20 (24%) in 14 with one, which missed. Its 16 rates of abstraction are off threefold on average, which passed. Its 12 other rates are off twentyfold, and their changes between like cases by 106%, which missed. The worst are its only two of transition metals: Ti(NMe2)4 with NH3 is ten million times too slow, for no known reason, and Fe(CO)4 with H2, which changes spin, 20,000 times too fast. Its 20 activation energies are off by 7 kJ/mol (42%), which missed. In that order CCSD(T), which lacks that Ti case, is off by 6%, 16%, elevenfold, eightfold and 21%. Four more cases have no calculated rate. Nearly all the rates are of silanes and germanes, and none is of Mo, W, Ru, Rh or Ir, nor of an exchange between centres, a silylation, an addition to an oxo or a transfer of O.", "In 47 random cases with a rate, most of them small, a separate search from other random starts gave one over ten times higher in 1 (2%), by 300,000 times, and over ten times lower in 2.", "DFT refines only the potential's lowest saddle for a stage, unless that fails. "], "molecules": {"VOCl3": {"spin": "singlet", "reacting_bonds": ["V–Cl 2.12 Å, order 1.12"], "charges_e": ["V +0.45"], "dipole_D": 0.34, "symmetry_number": 3}, "H": {"spin": "doublet", "dipole_D": 0.0, "symmetry_number": 1}, "VOCl2": {"spin": "doublet", "charges_e": ["V +0.57"], "dipole_D": 0.05, "symmetry_number": 2}, "HCl": {"spin": "singlet", "reacting_bonds": ["H–Cl 1.28 Å, order 0.99"], "dipole_D": 1.26, "symmetry_number": 1}}, "reaction_enthalpy_at_298_K_kJ_mol": {"ωB97M-V": -143.2, "PW6B95-D3(BJ)": -125.6, "PBE0-D3(BJ)": -114.5, "r²SCAN-D4": -73.5, "CCSD(T)": -115.3, "range": "69.7 kJ/mol, 61% of their mean size", "signs": "agree"}, "of_which_zero_point_kJ_mol": 11.1, "reaction_entropy_at_298_K_J_mol_K": 57.3, "ωB97M-V_reaction_free_energy_at_1_bar_kJ_mol": {"100 °C": -164.3, "200 °C": -169.3, "300 °C": -173.9, "400 °C": -178.3}, "paths": [{"whole_spin": "doublet", "tries": 240, "path": "The lowest found. A lower one may exist.", "stages": [{"saddle_between": "the reactants' complex and the products' complex, by descents in DFT", "imaginary_mode_cm-1": "1202i", "enthalpy_over_the_free_reactants_at_298_K_kJ_mol": {"ωB97M-V": 20.4, "PW6B95-D3(BJ)": 9.5, "PBE0-D3(BJ)": 6.5, "r²SCAN-D4": -6.2, "CCSD(T)": 22.7, "range": "28.9 kJ/mol, 221% of their mean size", "signs": "differ"}, "of_which_zero_point_kJ_mol": 1.9, "entropy_at_298_K_J_mol_K": -73.1, "parting": ["V–Cl 2.14 Å, order 1.04"], "forming": ["H–Cl 2.00 Å, order 0.15"], "charge_on_the_first_reactants_atoms_e": -0.03, "spin_on_them": 0.29, "structure_Å": "V 0.00 0.00 0.00; Cl -0.30 -0.09 2.11; Cl 1.47 1.53 -0.28; Cl -1.79 0.42 -1.08; O 0.60 -1.33 -0.48; H 2.26 1.99 1.49"}], "lowest_complexes_found": [{"what": "the products' complex", "enthalpy_over_the_free_reactants_at_298_K_kJ_mol": {"ωB97M-V": -201.8, "PW6B95-D3(BJ)": -180.5, "PBE0-D3(BJ)": -171.8, "r²SCAN-D4": -128.2, "range": "73.6 kJ/mol, 43% of their mean size", "signs": "agree"}, "entropy_at_298_K_J_mol_K": -65.7, "parting": ["V–Cl 2.46 Å, order 0.43"], "forming": ["H–Cl 1.29 Å, order 0.92"], "charge_on_the_first_reactants_atoms_e": -0.17, "spin_on_them": 0.99}]}], "rates": {"°C": [100, 200, 300, 400], "log10_rate_constant_cm3_per_molecule_and_s": {"ωB97M-V": [-12.7, -12.1, -11.7, -11.3], "PW6B95-D3(BJ)": [-11.3, -10.9, -10.7, -10.5], "PBE0-D3(BJ)": [-10.9, -10.6, -10.4, -10.3], "r²SCAN-D4": [-9.5, -9.5, -9.5, -9.4], "CCSD(T)": [-13.0, -12.4, -11.9, -11.5], "range": [3.5, 2.9, 2.4, 2.1]}, "ωB97M-V_log10_chance_per_collision": [-4.0, -3.5, -3.1, -2.8], "ωB97M-V_limited_at_300_°C_by": "a saddle", "ωB97M-V_tunnelling_factor_at_the_highest_saddle": [2.5, 1.7, 1.5, 1.3]}, "doubts": ["Some of these results are doubtful; see the notes after them."], "notes_on_the_results": {"doubts": ["DFT didn't confirm the potential's lowest saddle for a stage of the doublet path, so the one given is from its next, which was up to 39 kJ/mol higher."]}, "run_times": ["search over shapes, conformers and spins, with the learned potential OrbMol-v2, 3 runs (2 to 5 atoms): 10 to 15 s each on 4 vCPUs (AMD EPYC, Intel Xeon).", "ωB97X-D3(BJ) relaxations and vibrations, and single points in four functionals, in PySCF (5 atoms): 162 s on 8 vCPUs (AMD EPYC).", "ωB97X-D3(BJ) relaxations and vibrations, and single points in four functionals, in PySCF, 2 runs (1 to 2 atoms): 3 to 8 s each on 4 vCPUs (AMD EPYC).", "ωB97X-D3(BJ) relaxations and vibrations, and single points in four functionals, in PySCF (4 atoms): 364 s on 16 vCPUs (Intel Xeon).", "search for a reaction's path, with the learned potential OrbMol-v2, 2 runs (6 atoms): 161 to 292 s each on 16 vCPUs (AMD EPYC).", "ωB97X-D3(BJ) saddle search and vibrations, and single points in four functionals, in PySCF (6 atoms): 3,051 s on 8 vCPUs (AMD EPYC).", "ωB97X-D3(BJ) relaxation of a complex, its vibrations, and single points in four functionals, in PySCF (6 atoms): 375 s on 8 vCPUs (AMD EPYC).", "CCSD(T) in a triple-zeta basis, and MP2 in that and a quadruple-zeta one, in PySCF (6 atoms): 2,265 s on 16 vCPUs (AMD EPYC).", "CCSD(T) in a triple-zeta basis, and MP2 in that and a quadruple-zeta one, in PySCF, 2 runs (4 to 5 atoms): 396 to 532 s each on 8 vCPUs (AMD EPYC, Intel Xeon).", "CCSD(T) in a triple-zeta basis, and MP2 in that and a quadruple-zeta one, in PySCF, 2 runs (1 to 2 atoms): 2 to 4 s each on 4 vCPUs (AMD EPYC)."]}